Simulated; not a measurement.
{"property": "nucleation of a metal on a surface: a small cluster, flat against heaped", "metal": "Bi", "atoms": 6, "substrate": "bare Si(100), with buckled dimers (p(2×2))", "series": ["Bi clusters on bare Si(100), with buckled dimers (p(2×2)), by the number of atoms", "Clusters of 6 atoms on bare Si(100), with buckled dimers (p(2×2)), by the metal", "Clusters of 6 Bi atoms, by the substrate"], "slab": "The slab was cut from the bulk crystal, with 7 atomic layers and an H-capped back. The lowest 2 layers and their H are held. Its cell has 72 atoms. The p(2×2) buckling stands in for the real face's closely related c(4×2).", "method": "Plane-wave PAW DFT, with a dipole correction, a 2×2 k-mesh shifted off Γ and 0.03 eV of Gaussian smearing, from which the energies are extrapolated to none. r²SCAN+rVV10 (cutoff 510 eV) chose the structures. PBEsol (510 eV) and rev-vdW-DF2 (510 eV) relaxed those again wherever they give a value, with no wider search. All are on r²SCAN+rVV10's lattice. HSE06+D3(BJ) (510 eV) gives single points on r²SCAN+rVV10's structures. In the DFT code each final energy had a search for lower electronic states with collinear spins, which doesn't try every magnetic order. There is no spin–orbit, zero-point or thermal term, and no vibrations were calculated. The free atom is in each method's lowest state, which needn't be the real atom's.", "search": "The learned potentials PET-MAD-S v1.6.0 and PET-OMat-S v1.0.0 (with D3) and a third one relaxed 530 random, grown and altered starts, and any that split or came within 4.3 Å of its periodic image was dropped. r²SCAN+rVV10 at 450 eV on a 1×1 k-mesh shifted off Γ began to relax 22 of their low structures, and went on with 4, of which 3 had the full settings. A potential also chose some of the relaxations' steps, but every structure here ends on DFT's own forces (at most 0.06 eV/Å, or 0.08 in the other relaxed methods). In PBEsol the lone adatom is a lower one, at another site or spin than the one that is printed, from a separate search for its diffusion in the same cell. The clusters had no such search, so that is left out of the agreement on the binding's sign.", "definitions": "A cluster is heaped if an atom sits on top of others, or stands over 1.2 Å above one and clearly further from the slab, so an upright one counts. Any other is called flat, and can be tilted, puckered or even three-dimensional. Either may be a saddle. One under which a bond of the slab has parted counts apart, as reacted. Reactions, alloying and defects weren't searched for. But for their difference, the energies are of the lower of flat and heaped, and a positive binding is a gain.", "known_errors": "This method missed our own marks against measurements. In r²SCAN+rVV10, dimers' binding on metals had a median error of 47% (0.09 eV; always guessing the measured median gives 34%), too strong in 6 of 14, with the right sign in 10 of 11 changes over 0.1 eV. Lone atoms' binding, nearly all on metals, had a median error of 26% (0.53 eV; always guessing the measured median gives 15%), too strong in 21 of 26, with the right sign in 48 of 62 changes over 0.1 eV. Whether the flat cluster of six is the lower gave the observed wetting in 50 of 59 pairs, and wrongly said 'wets' in 9 and 'does not wet' in 0, while guessing that metals alone are wetted gets 50. No nitride, silica or passivated face was among these. A search of twice the effort from another seed, on 25 random pairs of this sort, ended over 0.1 eV lower for 8 of 129 structures and as much higher for 1 (by at most 1.2 eV, or 11% of that one's binding against free atoms). It found 6 forms that the first hadn't, and missed 3. With a denser mesh (and a metal one layer thicker) or a wider sheet, the binding per atom of 12 clusters of four against free atoms moved by at most 0.09 eV (2%). Heaped less flat moved by at most 0.11 eV (10% of its mean size), but for one case whose new search missed the lowest heap, by 2.0 eV.", "doubts": ["Some of these results are doubtful; see the notes after them."], "energies_eV": {"heaped less flat, for the whole cluster (positive if flat is lower)": {"r²SCAN+rVV10": 0.73, "PBEsol": 0.7, "rev-vdW-DF2": 0.61, "HSE06+D3(BJ)": 0.65}, "binding per atom, against lone adatoms": {"r²SCAN+rVV10": 0.54, "PBEsol": 0.54, "rev-vdW-DF2": 0.67, "HSE06+D3(BJ)": 0.66}, "binding of the last atom, against a lone adatom": {"r²SCAN+rVV10": 0.99, "PBEsol": 1.0, "rev-vdW-DF2": 1.08}, "binding per atom, against free atoms": {"r²SCAN+rVV10": 3.27, "PBEsol": 3.53, "rev-vdW-DF2": 3.42, "HSE06+D3(BJ)": 3.5}, "binding against two clusters, of 4 and 2 atoms": {"r²SCAN+rVV10": -0.23, "PBEsol": -0.3, "rev-vdW-DF2": -0.09, "HSE06+D3(BJ)": 0.01}, "binding against two clusters, of 3 and 3 atoms": {"r²SCAN+rVV10": 0.14, "PBEsol": 0.18, "rev-vdW-DF2": 0.48}}, "agreement_on_the_sign": {"heaped less flat, for the whole cluster (positive if flat is lower)": "all 4 methods agree", "binding per atom, against lone adatoms": "all 3 methods agree"}, "structures_in_r²SCAN+rVV10": {"surface_cell_ang": [[10.87, 0.0], [0.0, 10.87]], "flat": {"shape": "planar", "raised_atoms": 0, "distances_between_neighbours_ang": [3.04, 3.04, 3.07, 3.08, 3.08], "each_atom's_nearest_in_the_slab_ang": ["Si 2.70", "Si 2.72", "Si 2.69, Si 2.75", "Si 2.72", "Si 2.69, Si 2.75", "Si 2.70"], "heights_over_the_clean_slab's_highest_atom_but_H_ang": [2.28, 2.4, 2.1, 2.4, 2.1, 2.28], "largest_move_of_a_slab_atom_but_H_ang": 0.51, "bader_charge_e": 0.17, "atoms'_Hirshfeld_moments_muB": [0.0, 0.0, 0.0, 0.0, 0.0, 0.0], "moment_of_the_cell_muB": 0.0, "highest_filled_and_lowest_empty_level_on_the_mesh_from_the_vacuum_eV": [-4.63, -3.16], "binding_within_the_cluster_lifted_off_and_frozen_eV": 7.99, "binding_of_that_frozen_cluster_to_the_slab_eV": 11.64, "distance_to_its_periodic_image_ang": 4.5, "atoms_from_its_middle_ang": ["Bi -2.24 0.07 0.02", "Bi -0.89 -2.65 0.14", "Bi -3.58 -4.14 -0.16", "Bi 2.65 0.89 0.14", "Bi 4.14 3.58 -0.16", "Bi -0.07 2.24 0.02"], "nearest_slab_atoms_ang": ["Si -3.06 -5.04 -2.64", "Si 5.04 3.06 -2.64", "Si 0.52 2.09 -2.61", "Si -2.10 -0.52 -2.61", "Si 2.28 0.49 -2.52", "Si -0.49 -2.28 -2.52", "Si -4.69 -3.33 -2.54", "Si 3.33 4.69 -2.54"]}, "heaped": {"shape": "three-dimensional", "raised_atoms": 1, "distances_between_neighbours_ang": [3.0, 3.01, 3.03, 3.04, 3.04, 3.08], "each_atom's_nearest_in_the_slab_ang": ["Si 4.10", "Si 2.72", "Si 2.65", "Si 2.71, Si 2.72", "Si 2.65", "Si 2.73"], "heights_over_the_clean_slab's_highest_atom_but_H_ang": [3.42, 2.38, 2.05, 2.11, 2.06, 2.37], "largest_move_of_a_slab_atom_but_H_ang": 0.55, "bader_charge_e": 0.16, "atoms'_Hirshfeld_moments_muB": [0.0, 0.0, 0.0, 0.0, 0.0, 0.0], "moment_of_the_cell_muB": 0.0, "highest_filled_and_lowest_empty_level_on_the_mesh_from_the_vacuum_eV": [-4.57, -3.69], "binding_within_the_cluster_lifted_off_and_frozen_eV": 9.01, "binding_of_that_frozen_cluster_to_the_slab_eV": 9.89, "distance_to_its_periodic_image_ang": 6.1, "atoms_from_its_middle_ang": ["Bi 0.99 0.99 1.02", "Bi -0.94 -3.09 -0.02", "Bi -1.59 1.67 -0.35", "Bi 2.96 2.98 -0.29", "Bi 1.68 -1.60 -0.34", "Bi -3.10 -0.95 -0.03"], "nearest_slab_atoms_ang": ["Si -0.64 1.04 -2.74", "Si 1.06 -0.66 -2.73", "Si 3.74 2.09 -2.72", "Si 2.09 3.79 -2.74", "Si -1.56 -3.24 -2.66", "Si -3.28 -1.57 -2.68"]}}, "states_in_HSE06+D3(BJ)": {"flat": {"moment_of_the_cell_muB": 0.0, "highest_filled_and_lowest_empty_level_on_the_mesh_from_the_vacuum_eV": [-4.79, -2.98]}, "heaped": {"moment_of_the_cell_muB": 0.0, "highest_filled_and_lowest_empty_level_on_the_mesh_from_the_vacuum_eV": [-4.72, -3.48]}, "clean slab": {"band_edges_from_the_vacuum_on_a_2x2_mesh_through_Gamma_eV": [-5.52, -4.79]}, "D3's_part_of_heaped_less_flat_which_can_jump_with_coordination_eV": -0.1}, "lone_adatom": {"binding_against_the_free_atom_eV": {"r²SCAN+rVV10": 2.73, "PBEsol": 2.99, "rev-vdW-DF2": 2.75, "HSE06+D3(BJ)": 2.84}, "in_r²SCAN+rVV10": {"each_atom's_nearest_in_the_slab_ang": ["Si 2.66, Si 2.68"], "heights_over_the_clean_slab's_highest_atom_but_H_ang": [2.02], "largest_move_of_a_slab_atom_but_H_ang": 0.47, "bader_charge_e": 0.13, "atoms'_Hirshfeld_moments_muB": [0.8], "moment_of_the_cell_muB": 1.0, "highest_filled_and_lowest_empty_level_on_the_mesh_from_the_vacuum_eV": [-4.9, -4.37]}}, "free_atom's_unpaired_electrons": {"r²SCAN+rVV10": 3.0, "PBEsol": 3.0, "rev-vdW-DF2": 3.0, "HSE06+D3(BJ)": 3.0}, "clean_slab_in_r²SCAN+rVV10": {"band_edges_from_the_vacuum_on_a_2x2_mesh_through_Gamma_eV": [-5.36, -4.98]}, "other_runs": "Those of the lone adatom, the clean slab and the other references are in this pair's record of two atoms, and each smaller cluster's in its own.", "notes_on_the_results": {"doubts": ["The program questioned the state or energy of the lone adatom in HSE06+D3(BJ) (dispersion_reference_change), the heaped cluster in HSE06+D3(BJ) (dispersion_reference_change) and the clean slab in HSE06+D3(BJ) (dispersion_reference_change)."]}, "run_times": ["relaxations with a learned potential, and not DFT, 5 runs (78 atoms): 1 to 15 s each on one shared H100.", "search for a cluster's structures on the learned potential PET-MAD-S v1.6.0 (78 atoms): 507 s on 8 vCPUs (AMD EPYC).", "search for a cluster's structures on the learned potential PET-OMat-S v1.0.0 (78 atoms): 408 s on 8 vCPUs (AMD EPYC).", "r²SCAN+rVV10 points of a first look at a cluster, in the DFT code, 13 runs (78 atoms): 11 to 25 s each on one H100.", "r²SCAN+rVV10 points of a first look at a cluster (first steps chosen on PET-MAD-S v1.6.0, corrected to them), in the DFT code, 6 runs (78 atoms): 17 to 23 s each on one H100.", "r²SCAN+rVV10 points of a first look at a cluster (first steps chosen on PET-OMat-S v1.0.0, corrected to them), in the DFT code, 3 runs (78 atoms): 16 to 34 s each on one H100.", "r²SCAN+rVV10 points that relax a cluster, in the DFT code, 3 runs (78 atoms): 9 to 15 s each on one H100.", "r²SCAN+rVV10 points that relax a cluster (first steps chosen on PET-MAD-S v1.6.0, corrected to them), in the DFT code (78 atoms): 26 s on one H100.", "r²SCAN+rVV10 points that relax a cluster, with the search for lower states, in the DFT code, 3 runs (78 atoms): 19 s each on one H100.", "PBEsol points that relax a cluster, with the search for lower states, in the DFT code, 2 runs (78 atoms): 14 s each on one H100.", "rev-vdW-DF2 points that relax a cluster, with the search for lower states, in the DFT code, 2 runs (78 atoms): 13 to 15 s each on one H100.", "HSE06+D3(BJ) single point of a cluster on its slab, with the search for lower states, in the DFT code, 2 runs (78 atoms): 30 to 31 s each on one H100.", "r²SCAN+rVV10 single points of a cluster lifted off its slab, with the search for lower states, in the DFT code, 2 runs (6 atoms): 15 to 17 s each on one H100."]}